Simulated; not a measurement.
{"series": "Diffusion of Sb in place of Si, with one Si vacancy, along interfaces of MoSi2 (C11b)", "what_changes": "the liner or cap", "about": "These values are gathered from the members' own records, and the series may have further members that aren't given here. A pair of members is compared in the methods that have both. The methods disagree on it if two put it in opposite orders, each by more than any stated margin, and it's otherwise too close to tell if one is within that margin. Signs are counted likewise. A percentage is null where the mean size is within the margin. Agreement between methods doesn't show that they're right.", "quantities": [{"quantity": "migration barrier in the easiest direction, in eV", "methods_and_checks": ["r²SCAN forms and saddles in the DFT code, from a learned potential's search, with the other methods as single points on those structures, scaled to their own lattices. They're at 0 K, with one defect in a small periodic cell. Each migration barrier counts from the lowest state in its own cell, so an interface that binds the mover can have a higher one than the crystal and still carry more. A migration barrier leaves out the cost of forming the defect. Antisites weren't sought beside a guest, while one of the host's own defects stands for any small group that was found with that atom less or more. Guests weren't tried inside the liner or cap. This sort missed its lab check, of activation energies along wires' interfaces. Differences between liners or caps were off by 0.39 eV, or 128% of their measured size. Real liners and caps are often amorphous, and ours are crystals."], "members": [{"member": "coincidence interface of tetragonal MoSi2(110) with N-terminated TiN(111)", "r²SCAN": 2.36, "PBEsol": 2.18, "RPBE": 2.28}, {"member": "coincidence interface of tetragonal MoSi2(110) with O-terminated α-quartz SiO2(0001)", "note": "The clean interface already has Mo on a site of the crystal's Si (1.3 Å from the plane). Sites here are named by their atoms in the clean cell. So a guest or vacancy in such an atom's place is really on the other sublattice, and its binding includes that antisite's removal, while the other element in its place restores the crystal's order.", "r²SCAN": 3.56, "PBEsol": 3.51, "RPBE": 3.36}, {"member": "coincidence interface of tetragonal MoSi2(110) with Si-terminated 3C-SiC(111)", "r²SCAN": 1.94, "PBEsol": 1.7, "RPBE": 1.71}, {"member": "coincidence interface of tetragonal MoSi2(110) with Ta-terminated WC-type TaN(0001)", "r²SCAN": 2.38, "PBEsol": 2.35, "RPBE": 2.25}, {"member": "coincidence interface of tetragonal MoSi2(110) with Ti-terminated TiN(111)", "r²SCAN": 2.58, "PBEsol": 2.55, "RPBE": 2.37}, {"member": "coincidence interface of tetragonal MoSi2(110) with β-Si3N4(0001)", "note": "For Sb in place of Si, with one Si vacancy, at the interface: in this narrow cell it can travel through its periodic image, by a closed row of displaced atoms or by leaving a part of itself behind, which is no lone defect's route. Such forms, and the hops whose proposed paths do so, were set aside. For Sb in place of Si, with one Si vacancy, at the interface: at its highest point in either direction the two sides have sheared by 0.4 Å, which one defect couldn't do to a wide interface, so that barrier may depend on the cell's width.", "r²SCAN": 2.14, "PBEsol": 1.69, "RPBE": 1.84}], "agreement": {"margin": 0.05, "all methods": {"on_each_member's_sign": {"agree": 6, "disagree": 0}, "on_each_pair's_order": {"agree": 13, "disagree": 0, "too_close_to_tell": 2}}, "PBEsol against r²SCAN": {"on_each_member's_sign": {"agree": 6, "disagree": 0}, "on_each_pair's_order": {"agree": 13, "disagree": 0, "too_close_to_tell": 2}, "mean_difference": -0.163, "mean_absolute_difference_as_percent_of_the_mean_size": 6.6, "mean_absolute_difference_in_changes_between_members_as_percent_of_their_mean_size": 30.3}, "RPBE against r²SCAN": {"on_each_member's_sign": {"agree": 6, "disagree": 0}, "on_each_pair's_order": {"agree": 14, "disagree": 0, "too_close_to_tell": 1}, "mean_difference": -0.192, "mean_absolute_difference_as_percent_of_the_mean_size": 7.7, "mean_absolute_difference_in_changes_between_members_as_percent_of_their_mean_size": 14.9}}}, {"quantity": "segregation energy of the lowest state, in eV (negative where it's bound)", "methods_and_checks": ["r²SCAN forms and saddles in the DFT code, from a learned potential's search, with the other methods as single points on those structures, scaled to their own lattices. They're at 0 K, with one defect in a small periodic cell. Each migration barrier counts from the lowest state in its own cell, so an interface that binds the mover can have a higher one than the crystal and still carry more. A migration barrier leaves out the cost of forming the defect. Antisites weren't sought beside a guest, while one of the host's own defects stands for any small group that was found with that atom less or more. Guests weren't tried inside the liner or cap. This sort missed its lab check, of activation energies along wires' interfaces. Differences between liners or caps were off by 0.39 eV, or 128% of their measured size. Real liners and caps are often amorphous, and ours are crystals. The perfect crystal's energy, from which a segregation energy counts, is corrected to a cell of 432 sites, by a method's own change there, or else by that of r²SCAN (or RPBE, for RPBE+D4). In MoSi2 and WSi2 a defect's energy can converge slowly with the cell's size. So a weak binding's sign may differ at a lower coverage. "], "members": [{"member": "coincidence interface of tetragonal MoSi2(110) with N-terminated TiN(111)", "r²SCAN": -1.83, "PBEsol": -1.68, "RPBE": -1.82}, {"member": "coincidence interface of tetragonal MoSi2(110) with O-terminated α-quartz SiO2(0001)", "note": "The clean interface already has Mo on a site of the crystal's Si (1.3 Å from the plane). Sites here are named by their atoms in the clean cell. So a guest or vacancy in such an atom's place is really on the other sublattice, and its binding includes that antisite's removal, while the other element in its place restores the crystal's order.", "r²SCAN": -2.15, "PBEsol": -2.02, "RPBE": -2.12}, {"member": "coincidence interface of tetragonal MoSi2(110) with Si-terminated 3C-SiC(111)", "r²SCAN": -1.22, "PBEsol": -1.03, "RPBE": -1.08}, {"member": "coincidence interface of tetragonal MoSi2(110) with Ta-terminated WC-type TaN(0001)", "r²SCAN": -1.44, "PBEsol": -1.45, "RPBE": -1.38}, {"member": "coincidence interface of tetragonal MoSi2(110) with Ti-terminated TiN(111)", "r²SCAN": -1.31, "PBEsol": -1.3, "RPBE": -1.2}, {"member": "coincidence interface of tetragonal MoSi2(110) with β-Si3N4(0001)", "note": "For Sb in place of Si, with one Si vacancy, at the interface: in this narrow cell it can travel through its periodic image, by a closed row of displaced atoms or by leaving a part of itself behind, which is no lone defect's route. Such forms, and the hops whose proposed paths do so, were set aside. For Sb in place of Si, with one Si vacancy, at the interface: at its highest point in either direction the two sides have sheared by 0.4 Å, which one defect couldn't do to a wide interface, so that barrier may depend on the cell's width.", "r²SCAN": -1.11, "PBEsol": -0.6, "RPBE": -0.89}], "agreement": {"margin": 0.05, "all methods": {"on_each_member's_sign": {"agree": 6, "disagree": 0}, "on_each_pair's_order": {"agree": 15, "disagree": 0}}, "PBEsol against r²SCAN": {"on_each_member's_sign": {"agree": 6, "disagree": 0}, "on_each_pair's_order": {"agree": 15, "disagree": 0}, "mean_difference": 0.163, "mean_absolute_difference_as_percent_of_the_mean_size": 11.0, "mean_absolute_difference_in_changes_between_members_as_percent_of_their_mean_size": 44.1}, "RPBE against r²SCAN": {"on_each_member's_sign": {"agree": 6, "disagree": 0}, "on_each_pair's_order": {"agree": 15, "disagree": 0}, "mean_difference": 0.095, "mean_absolute_difference_as_percent_of_the_mean_size": 6.3, "mean_absolute_difference_in_changes_between_members_as_percent_of_their_mean_size": 20.0}}}, {"quantity": "migration barrier in the easiest direction less the perfect crystal's, in eV", "methods_and_checks": ["r²SCAN forms and saddles in the DFT code, from a learned potential's search, with the other methods as single points on those structures, scaled to their own lattices. They're at 0 K, with one defect in a small periodic cell. Each migration barrier counts from the lowest state in its own cell, so an interface that binds the mover can have a higher one than the crystal and still carry more. A migration barrier leaves out the cost of forming the defect. Antisites weren't sought beside a guest, while one of the host's own defects stands for any small group that was found with that atom less or more. Guests weren't tried inside the liner or cap. This sort missed its lab check, of activation energies along wires' interfaces. Differences between liners or caps were off by 0.39 eV, or 128% of their measured size. Real liners and caps are often amorphous, and ours are crystals."], "members": [{"member": "coincidence interface of tetragonal MoSi2(110) with N-terminated TiN(111)", "r²SCAN": 1.39, "PBEsol": 1.21, "RPBE": 1.39}, {"member": "coincidence interface of tetragonal MoSi2(110) with O-terminated α-quartz SiO2(0001)", "note": "The clean interface already has Mo on a site of the crystal's Si (1.3 Å from the plane). Sites here are named by their atoms in the clean cell. So a guest or vacancy in such an atom's place is really on the other sublattice, and its binding includes that antisite's removal, while the other element in its place restores the crystal's order.", "r²SCAN": 2.6, "PBEsol": 2.53, "RPBE": 2.47}, {"member": "coincidence interface of tetragonal MoSi2(110) with Si-terminated 3C-SiC(111)", "r²SCAN": 0.97, "PBEsol": 0.72, "RPBE": 0.82}, {"member": "coincidence interface of tetragonal MoSi2(110) with Ta-terminated WC-type TaN(0001)", "r²SCAN": 1.41, "PBEsol": 1.38, "RPBE": 1.36}, {"member": "coincidence interface of tetragonal MoSi2(110) with Ti-terminated TiN(111)", "r²SCAN": 1.61, "PBEsol": 1.57, "RPBE": 1.49}, {"member": "coincidence interface of tetragonal MoSi2(110) with β-Si3N4(0001)", "note": "For Sb in place of Si, with one Si vacancy, at the interface: in this narrow cell it can travel through its periodic image, by a closed row of displaced atoms or by leaving a part of itself behind, which is no lone defect's route. Such forms, and the hops whose proposed paths do so, were set aside. For Sb in place of Si, with one Si vacancy, at the interface: at its highest point in either direction the two sides have sheared by 0.4 Å, which one defect couldn't do to a wide interface, so that barrier may depend on the cell's width.", "r²SCAN": 1.18, "PBEsol": 0.71, "RPBE": 0.95}], "agreement": {"margin": 0.05, "all methods": {"on_each_member's_sign": {"agree": 6, "disagree": 0}, "on_each_pair's_order": {"agree": 13, "disagree": 0, "too_close_to_tell": 2}}, "PBEsol against r²SCAN": {"on_each_member's_sign": {"agree": 6, "disagree": 0}, "on_each_pair's_order": {"agree": 13, "disagree": 0, "too_close_to_tell": 2}, "mean_difference": -0.173, "mean_absolute_difference_as_percent_of_the_mean_size": 11.4, "mean_absolute_difference_in_changes_between_members_as_percent_of_their_mean_size": 31.1}, "RPBE against r²SCAN": {"on_each_member's_sign": {"agree": 6, "disagree": 0}, "on_each_pair's_order": {"agree": 14, "disagree": 0, "too_close_to_tell": 1}, "mean_difference": -0.113, "mean_absolute_difference_as_percent_of_the_mean_size": 7.4, "mean_absolute_difference_in_changes_between_members_as_percent_of_their_mean_size": 15.4}}}, {"quantity": "activation energy of that mover's dilute flux in the easiest direction less the perfect crystal's, in eV (with the segregation energy counted)", "methods_and_checks": ["r²SCAN forms and saddles in the DFT code, from a learned potential's search, with the other methods as single points on those structures, scaled to their own lattices. They're at 0 K, with one defect in a small periodic cell. Each migration barrier counts from the lowest state in its own cell, so an interface that binds the mover can have a higher one than the crystal and still carry more. A migration barrier leaves out the cost of forming the defect. Antisites weren't sought beside a guest, while one of the host's own defects stands for any small group that was found with that atom less or more. Guests weren't tried inside the liner or cap. This sort missed its lab check, of activation energies along wires' interfaces. Differences between liners or caps were off by 0.39 eV, or 128% of their measured size. Real liners and caps are often amorphous, and ours are crystals. The perfect crystal's energy, from which a segregation energy counts, is corrected to a cell of 432 sites, by a method's own change there, or else by that of r²SCAN (or RPBE, for RPBE+D4). In MoSi2 and WSi2 a defect's energy can converge slowly with the cell's size. So a weak binding's sign may differ at a lower coverage. "], "members": [{"member": "coincidence interface of tetragonal MoSi2(110) with N-terminated TiN(111)", "r²SCAN": -0.44, "PBEsol": -0.48, "RPBE": -0.43}, {"member": "coincidence interface of tetragonal MoSi2(110) with O-terminated α-quartz SiO2(0001)", "note": "The clean interface already has Mo on a site of the crystal's Si (1.3 Å from the plane). Sites here are named by their atoms in the clean cell. So a guest or vacancy in such an atom's place is really on the other sublattice, and its binding includes that antisite's removal, while the other element in its place restores the crystal's order.", "r²SCAN": 0.44, "PBEsol": 0.51, "RPBE": 0.36}, {"member": "coincidence interface of tetragonal MoSi2(110) with Si-terminated 3C-SiC(111)", "r²SCAN": -0.25, "PBEsol": -0.3, "RPBE": -0.25}, {"member": "coincidence interface of tetragonal MoSi2(110) with Ta-terminated WC-type TaN(0001)", "r²SCAN": -0.03, "PBEsol": -0.07, "RPBE": -0.02}, {"member": "coincidence interface of tetragonal MoSi2(110) with Ti-terminated TiN(111)", "r²SCAN": 0.3, "PBEsol": 0.27, "RPBE": 0.29}, {"member": "coincidence interface of tetragonal MoSi2(110) with β-Si3N4(0001)", "note": "For Sb in place of Si, with one Si vacancy, at the interface: in this narrow cell it can travel through its periodic image, by a closed row of displaced atoms or by leaving a part of itself behind, which is no lone defect's route. Such forms, and the hops whose proposed paths do so, were set aside. For Sb in place of Si, with one Si vacancy, at the interface: at its highest point in either direction the two sides have sheared by 0.4 Å, which one defect couldn't do to a wide interface, so that barrier may depend on the cell's width.", "r²SCAN": 0.07, "PBEsol": 0.11, "RPBE": 0.06}], "agreement": {"margin": 0.05, "all methods": {"on_each_member's_sign": {"agree": 5, "disagree": 0, "too_close_to_tell": 1}, "on_each_pair's_order": {"agree": 15, "disagree": 0}}, "PBEsol against r²SCAN": {"on_each_member's_sign": {"agree": 5, "disagree": 0, "too_close_to_tell": 1}, "on_each_pair's_order": {"agree": 15, "disagree": 0}, "mean_difference": -0.00833, "mean_absolute_difference_as_percent_of_the_mean_size": 17.6, "mean_absolute_difference_in_changes_between_members_as_percent_of_their_mean_size": 13.8}, "RPBE against r²SCAN": {"on_each_member's_sign": {"agree": 5, "disagree": 0, "too_close_to_tell": 1}, "on_each_pair's_order": {"agree": 15, "disagree": 0}, "mean_difference": -0.0133, "mean_absolute_difference_as_percent_of_the_mean_size": 7.8, "mean_absolute_difference_in_changes_between_members_as_percent_of_their_mean_size": 8.5}}}]}